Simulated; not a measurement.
{"property": "how strain changes a point defect's energies", "host": "rutile SnO2", "formula": "SnO2", "defect": "Al on a site of Sn paired with Al on a site of Sn", "symbol": "Al_Sn–Al_Sn", "method": "Plane-wave PAW DFT, in a supercell of 120 sites with one k-point away from Γ, Gaussian smearing of 0.01 eV and no symmetry, at 0 K and without vibrations, dispersion or spin–orbit coupling. Each charge starts from its own lowest site, structure and spin, which a search of many sites, rebonded shapes and random moves had found in r²SCAN and HSE06, without strain and with an older build. HSE06 relaxed the atoms to 0.005 eV/Å without strain, and to 0.01 at each strain of the series. DD-r²SCAN, r²SCAN and HSEsol each moved the atoms again, without strain. Each method has its own lattice and elastic constants, and its cutoff's middle is 510 eV in HSE06, 570 eV in DD-r²SCAN, 570 eV in r²SCAN and 570 eV in HSEsol. DD-r²SCAN is a dielectric-dependent global hybrid on r²SCAN, whose 24.3% of exact exchange is the inverse of r²SCAN's optical permittivity. G₀W₀ gives only the slope of the host's gap, on r²SCAN's orbitals and lattice and among 4×4×4 k-points, and warned that its gap or screening isn't converged. Each relaxed cell was searched for lower electronic states, with an open shell's net spin held. A strained one starts from the unstrained structure and magnetic order, so another form may come lower under strain. Dipoles come from the stress less the perfect supercell's, averaged over the defect's own symmetry. Charged formation energies have Kumagai and Oba's correction, with r²SCAN's static permittivity and its slope in the strain. Their dipoles take the band edge's own slope, in place of the program's estimated offset.", "known_error": "Against measurements, and as a share of their mean size, HSE06 missed the volumes of 12 dopants in Si, Ge, GaAs and diamond by 20% on average, the pressure shifts of 16 levels in Si, Ge, GaAs and InP by 19%, and the traceless dipoles of 6 defects in Si and diamond by 26%, with every clear sign right. Most of those levels' shifts are largely the band's own. No other host was checked, and so no oxide or nitride.", "definitions": "Strain and stress are positive in tension. The conventional cell's a lies along x and its b in the plane of x and y, and tensors are listed as xx, yy, zz, yz, xz and xy. The elastic dipole is minus the formation energy's slope in the strain, with the atoms' chemical potentials fixed. The relaxation volume is that energy's slope in the pressure, where 1 Å³ is 6.24 meV/GPa. It's the crystal's change of volume at a fixed number of sites. An atom's listed neighbours are only its nearest, and may leave out bonds that are over about a tenth longer. A charged defect's values depend on where its electrons go, and have the Fermi level tied to the valence band's top unless they name the conduction band. Where a strain splits either edge, dipoles and slopes take its mean, while the series takes the highest valence state and the lowest conduction one. Under biaxial strain the crystal is a film on the named plane with a free face, and under uniaxial stress a bar along the named direction with free sides, both by linear elasticity. Slopes are for the printed orientation under each equivalent plane or direction. The series takes at each sign the one that lowers the energy most, as if the defect could turn. Each charge is oriented and turned by itself, so the difference of two charges' printed slopes needn't be a level's. The values hold only for the printed form and its copies under the host's symmetry. Any form on an unlike site or along an unlike bond wasn't strained, though it can lie close in energy and have slopes of the other sign.", "notes": ["At the charge -2: In the search this pair lay above its separated parts at every Fermi level, so it isn't bound, and would last only while they can't move.", "By the search it can also take the charge +1, at which it wasn't strained.", "All the methods share a supercell and k-point that needn't have the host's symmetry. Where an unpaired electron has nearly equal orbitals to choose from, that can pick one or turn the dipole.", "r²SCAN has no value for the charge 0, since a carrier spread over the supercell."], "host_crystal": {"space_group": "P4_2/mnm", "a_b_c_Å": {"HSE06": [4.755, 4.755, 3.188], "DD-r²SCAN": [4.721, 4.721, 3.172], "r²SCAN": [4.76, 4.76, 3.201], "HSEsol": [4.718, 4.718, 3.172]}, "volume_per_atom_Å3": {"HSE06": 12.01, "DD-r²SCAN": 11.78, "r²SCAN": 12.08, "HSEsol": 11.77}, "bulk_modulus_GPa": {"HSE06": 206, "DD-r²SCAN": 227, "r²SCAN": 203, "HSEsol": 220}, "elastic_constants_in_HSE06_GPa": {"C11": 259, "C12": 173, "C13": 155, "C33": 454, "C44": 101, "C66": 206}, "band_gap_eV": {"HSE06": 2.94, "DD-r²SCAN": 4.32, "r²SCAN": 1.78, "HSEsol": 3.08}, "gap_under_pressure_meV_per_GPa": {"HSE06": 55.0, "DD-r²SCAN": 53.7, "r²SCAN": 53.5, "HSEsol": 53.4, "G₀W₀": 69.0}, "dipole_to_add_per_unit_charge_for_the_conduction_band_in_HSE06_eV": [10.5, 10.5, 15.2, 0.0, 0.0, 0.0]}, "states": [{"charge": 0, "net_spin_μB": 2, "structure_in_HSE06": {"point_group_within_0.04_Å": "1", "in_words": "One Al has 5 O at 1.87 to 1.94 Å and 1 O at 2.16 Å, and lies 0.16 Å from a site of Sn, which in the perfect crystal has 6 neighbours at a mean 2.06 Å. One Al has 4 O at 1.84 to 1.93 Å and 2 O at 2.11 Å, and lies 0.21 Å from a site of Sn, which in the perfect crystal has 6 neighbours at a mean 2.06 Å. The largest moments, in μB, are 0.86 on O and 0.84 on O.", "nearest_atoms_Å": ["Al 1.33 -1.20 -0.83", "Al -1.33 1.20 0.83", "O 2.58 0.14 -0.74", "O -2.65 2.52 0.84", "O 2.06 -2.19 -2.25", "O 0.29 -0.42 -2.22", "O 2.01 -2.15 0.70", "O -2.12 0.20 -0.62", "O -0.35 1.99 -0.63", "O -2.10 0.19 2.30", "O -0.33 1.96 2.31", "O -0.22 -2.62 -0.74", "O 0.21 -0.30 0.71"]}, "Bader_charges_and_volumes_in_HSE06": "Al +2.59 e and 3.4 Å³; Al +2.59 e and 3.4 Å³; the perfect host's O -1.32 e and 13.1 Å³; the perfect host's Sn +2.64 e and 9.8 Å³", "elastic_dipole_eV": {"HSE06": [-15.5, -15.1, -24.0, 0.7, -0.5, -0.2], "DD-r²SCAN": [-16.1, -15.9, -24.9, 0.7, -0.5, 0.0], "HSEsol": [-16.6, -16.2, -24.9, 0.8, -0.5, -0.3]}, "relaxation_volume_Å3": {"HSE06": -13.1, "DD-r²SCAN": -12.4, "HSEsol": -13.0}, "slopes_of_the_formation_energy": {"meV_per_%_of_biaxial_strain": {"(0 0 1)": {"HSE06": 142, "DD-r²SCAN": 147, "HSEsol": 152}}, "meV_per_%_of_strain_under_uniaxial_stress": {"[1 0 0]": {"HSE06": 32, "DD-r²SCAN": 31, "HSEsol": 33}, "[0 1 0]": {"HSE06": 27, "DD-r²SCAN": 27, "HSEsol": 27}}}}, {"charge": -1, "net_spin_μB": 1, "structure_in_HSE06": {"point_group_within_0.04_Å": "m", "in_words": "One Al has 5 O at 1.87 to 1.94 Å and 1 O at 2.16 Å, and lies 0.16 Å from a site of Sn, which in the perfect crystal has 6 neighbours at a mean 2.06 Å. One Al has 6 O at 1.89 to 2.10 Å, and lies on a site of Sn, which in the perfect crystal has 6 neighbours at a mean 2.06 Å. The largest moments, in μB, are 0.85 on O.", "nearest_atoms_Å": ["Al 1.26 -1.27 -0.83", "Al -1.26 1.27 0.83", "O -2.58 2.60 0.85", "O 2.12 -2.13 -2.27", "O 0.34 -0.35 -2.25", "O -2.06 0.29 -0.63", "O -0.28 2.07 -0.63", "O 2.08 -2.10 0.73", "O -2.03 0.27 2.30", "O -0.25 2.04 2.30", "O -0.19 -2.60 -0.74", "O 2.59 0.17 -0.74", "O 0.26 -0.26 0.71"]}, "Bader_charges_and_volumes_in_HSE06": "Al +2.59 e and 3.4 Å³; Al +2.59 e and 3.4 Å³", "elastic_dipole_eV": {"HSE06": [-16.4, -16.4, -26.3, 0.2, -0.2, -5.1], "DD-r²SCAN": [-17.3, -17.3, -27.5, 0.2, -0.2, -5.4], "r²SCAN": [-17.5, -17.5, -27.1, 0.1, -0.1, -2.9], "HSEsol": [-17.3, -17.3, -27.1, 0.2, -0.2, -4.7]}, "relaxation_volume_Å3": {"HSE06": -14.1, "DD-r²SCAN": -13.5, "r²SCAN": -15.1, "HSEsol": -13.8}, "relaxation_volume_with_the_Fermi_level_at_the_conduction_band_Å3": {"HSE06": -22.9, "DD-r²SCAN": -22.1, "r²SCAN": -23.7, "HSEsol": -22.4}, "slopes_of_the_formation_energy": {"meV_per_%_of_biaxial_strain": {"(0 0 1)": {"HSE06": 148, "DD-r²SCAN": 156, "r²SCAN": 161, "HSEsol": 155}}, "meV_per_%_of_strain_under_uniaxial_stress": {"[1 0 0], [0 1 0]": {"HSE06": 31, "DD-r²SCAN": 31, "r²SCAN": 32, "HSEsol": 31}}}}, {"charge": -2, "net_spin_μB": 0, "structure_in_HSE06": {"point_group_within_0.1_Å": "m", "in_words": "One Al has 6 O at 1.94 to 2.06 Å, and lies on a site of Sn, which in the perfect crystal has 6 neighbours at a mean 2.06 Å. One Al has 6 O at 1.93 to 2.01 Å, and lies on a site of Sn, which in the perfect crystal has 6 neighbours at a mean 2.06 Å.", "nearest_atoms_Å": ["Al 1.13 -1.14 -0.78", "Al -1.13 1.14 0.78", "O 0.23 -0.23 0.69", "O 0.29 -0.29 -2.29", "O -0.31 2.11 -0.70", "O -2.11 0.33 -0.70", "O 2.04 -2.06 0.69", "O -2.06 0.30 2.28", "O -0.27 2.07 2.28", "O -0.24 -2.58 -0.80", "O 2.59 0.22 -0.80", "O 2.06 -2.07 -2.29", "O -2.59 2.60 0.80"]}, "Bader_charges_and_volumes_in_HSE06": "Al +2.59 e and 3.5 Å³; Al +2.59 e and 3.5 Å³", "elastic_dipole_eV": {"HSE06": [-16.2, -16.2, -26.3, 0.3, -0.3, -0.5], "DD-r²SCAN": [-17.3, -17.3, -27.6, 0.3, -0.3, -0.5], "r²SCAN": [-16.4, -16.4, -26.3, 0.3, -0.3, -0.5], "HSEsol": [-17.0, -17.0, -27.1, 0.3, -0.3, -0.5]}, "relaxation_volume_Å3": {"HSE06": -13.9, "DD-r²SCAN": -13.5, "r²SCAN": -14.4, "HSEsol": -13.7}, "relaxation_volume_with_the_Fermi_level_at_the_conduction_band_Å3": {"HSE06": -31.6, "DD-r²SCAN": -30.7, "r²SCAN": -31.5, "HSEsol": -30.8}, "slopes_of_the_formation_energy": {"meV_per_%_of_biaxial_strain": {"(0 0 1)": {"HSE06": 144, "DD-r²SCAN": 154, "r²SCAN": 146, "HSEsol": 149}}, "meV_per_%_of_strain_under_uniaxial_stress": {"[1 0 0], [0 1 0]": {"HSE06": 30, "DD-r²SCAN": 31, "r²SCAN": 29, "HSEsol": 30}}}}], "levels": [{"transition": "(0/-1)", "above_the_valence_band_eV": {"HSE06": 0.63, "DD-r²SCAN": 1.27, "HSEsol": 0.54}, "growth_of_its_distance_from_the_valence_band_meV_per_GPa": {"HSE06": -6, "DD-r²SCAN": -7, "HSEsol": -5}, "growth_of_its_distance_from_the_conduction_band_meV_per_GPa": {"HSE06": 61, "DD-r²SCAN": 61, "HSEsol": 58}}, {"transition": "(-1/-2)", "above_the_valence_band_eV": {"HSE06": 1.54, "DD-r²SCAN": 2.24, "r²SCAN": 0.74, "HSEsol": 1.46}, "growth_of_its_distance_from_the_valence_band_meV_per_GPa": {"HSE06": 1, "DD-r²SCAN": 0, "r²SCAN": 5, "HSEsol": 1}, "growth_of_its_distance_from_the_conduction_band_meV_per_GPa": {"HSE06": 54, "DD-r²SCAN": 54, "r²SCAN": 49, "HSEsol": 52}}], "agreement_of_the_methods": "Each of the defect's volumes and slopes has 3 to 4 methods. Of the 16 that aren't close to zero, they agree on every sign, and their range is a median 6% of the largest size. They agree on the order of the charges' volumes. With r²SCAN in a supercell of 288 sites with its own shape and k-point, the relaxation volume of the charge -1 is -15.1 Å³ against -15.1, which differs by 0% of the host's volume per atom. Its dipole's components change by up to 0.4 eV and its principal values by 0.5, of at most 27.1. With r²SCAN in a supercell of 288 sites with its own shape and k-point, the relaxation volume of the charge -2 is -14.3 Å³ against -14.4, which differs by 1% of the host's volume per atom. Its dipole's components change by up to 0.2 eV and its principal values by 0.3, of at most 26.3.", "series_in_HSE06": {"hydrostatic_pressure": {"volume_change_%": [-1.5, 0.0, 1.5], "pressure_GPa": [3.22, 0.0, -2.96], "band_gap_eV": [3.117, 2.944, 2.778], "charge_0": {"change_in_formation_energy_meV": [-264, 0, 239], "mean_distance_from_Al_to_its_5_nearest_O_Å": [1.912, 1.921, 1.929], "mean_distance_from_Al_to_its_4_nearest_O_Å": [1.878, 1.886, 1.894]}, "charge_-1": {"change_in_formation_energy_meV": [-282, 0, 259], "mean_distance_from_Al_to_its_5_nearest_O_Å": [1.914, 1.923, 1.931], "mean_distance_from_Al_to_its_6_nearest_O_Å": [1.954, 1.966, 1.977]}, "charge_-2": {"change_in_formation_energy_meV": [-278, 0, 253], "mean_distance_from_Al_to_its_6_nearest_O_Å": [1.958, 1.971, 1.984]}, "(0/-1)_above_the_valence_band_eV": [0.613, 0.631, 0.651], "(-1/-2)_above_the_valence_band_eV": [1.546, 1.541, 1.535]}, "biaxial_strain_on_(0 0 1)": {"strain_%": [-2.0, -1.0, 0.0, 1.0, 2.0], "stress_GPa": [-6.99, -3.38, 0.0, 3.14, 6.02], "volume_change_per_unit_strain": 1.32, "band_gap_eV": [3.184, 3.058, 2.944, 2.844, 2.76], "rise_of_the_valence_top_beyond_its_mean_slope_meV": [-8, -2, 0, -2, -9], "charge_0": {"change_in_formation_energy_meV": [-346, -158, 0, 124, 206], "mean_distance_from_Al_to_its_5_nearest_O_Å": [1.916, 1.919, 1.921, 1.921, 1.919], "mean_distance_from_Al_to_its_4_nearest_O_Å": [1.88, 1.883, 1.886, 1.888, 1.889]}, "charge_-1": {"change_in_formation_energy_meV": [-351, -162, 0, 131, 226], "mean_distance_from_Al_to_its_5_nearest_O_Å": [1.919, 1.922, 1.923, 1.923, 1.921], "mean_distance_from_Al_to_its_6_nearest_O_Å": [1.952, 1.959, 1.966, 1.971, 1.976]}, "charge_-2": {"change_in_formation_energy_meV": [-339, -154, 0, 122, 207], "mean_distance_from_Al_to_its_6_nearest_O_Å": [1.953, 1.962, 1.971, 1.98, 1.991]}, "(0/-1)_above_the_valence_band_eV": [0.627, 0.628, 0.631, 0.639, 0.651], "(-1/-2)_above_the_valence_band_eV": [1.553, 1.549, 1.541, 1.533, 1.523]}, "uniaxial_stress_along_[1 0 0]_unless_another_is_named": {"strain_%": [-1.0, 0.0, 1.0], "stress_GPa": [-1.34, 0.0, 1.36], "volume_change_per_unit_strain": 0.27, "band_gap_eV": [2.968, 2.944, 2.923], "charge_0": {"direction": ["[1 0 0]", null, "[0 1 0]"], "change_in_formation_energy_meV": [-33, 0, 26], "mean_distance_from_Al_to_its_5_nearest_O_Å": [1.921, 1.921, 1.921], "mean_distance_from_Al_to_its_4_nearest_O_Å": [1.886, 1.886, 1.887]}, "charge_-1": {"change_in_formation_energy_meV": [-29, 0, 33], "mean_distance_from_Al_to_its_5_nearest_O_Å": [1.923, 1.923, 1.923], "mean_distance_from_Al_to_its_6_nearest_O_Å": [1.964, 1.966, 1.967]}, "charge_-2": {"change_in_formation_energy_meV": [-24, 0, 34], "mean_distance_from_Al_to_its_6_nearest_O_Å": [1.969, 1.971, 1.973]}, "(0/-1)_above_the_valence_band_eV": [0.636, 0.631, 0.639], "(-1/-2)_above_the_valence_band_eV": [1.546, 1.541, 1.542]}}, "run_times": ["HSE06 relaxation and search for lower states of the perfect supercell, in the DFT code (120 atoms): 27 s on one H200.", "HSE06 relaxation and search for lower states, in the DFT code, 3 runs (120 atoms): 23 to 30 s each on one H100.", "HSE06 relaxations and searches for lower states under strain of the perfect supercell, in the DFT code, 3 runs (120 atoms): 38 to 43 s each on one H200.", "HSE06 relaxations and searches for lower states under strain of the perfect supercell, in the DFT code (120 atoms): 67 s on one H100.", "HSE06 relaxations and searches for lower states under strain, in the DFT code, 3 runs (120 atoms): 160 to 189 s each on one H100.", "DD-r²SCAN relaxation and search for lower states of the perfect supercell, in the DFT code (120 atoms): 31 s on one H200.", "DD-r²SCAN relaxation and search for lower states, in the DFT code, 3 runs (120 atoms): 30 to 42 s each on one H100.", "r²SCAN relaxation and search for lower states of the perfect supercell, in the DFT code (120 atoms): 69 s on 8 vCPUs (AMD EPYC).", "r²SCAN relaxation and search for lower states, in the DFT code, 3 runs (120 atoms): 105 to 372 s each on 8 vCPUs (AMD EPYC 9755).", "HSEsol relaxation and search for lower states of the perfect supercell, in the DFT code (120 atoms): 30 s on one H200.", "HSEsol relaxation and search for lower states, in the DFT code, 3 runs (120 atoms): 38 to 70 s each on one H100.", "r²SCAN relaxation and search for lower states of the perfect supercell, in the DFT code (288 atoms): 139 s on 32 vCPUs (AMD EPYC).", "r²SCAN relaxation and search for lower states, in the DFT code, 3 runs (288 atoms): 288 to 481 s each on 32 vCPUs (AMD EPYC 9755)."]}